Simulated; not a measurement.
{"subject": "Segregation of Cl to the Σ5 (310)[001] symmetric tilt boundary of Mo (bcc)", "series": ["Guests at the Σ5 (310)[001] symmetric tilt boundary of Mo (bcc), in which the guest changes", "Cl at the grain boundaries of Mo (bcc), in which the boundary changes", "Cl at the Σ5 (310)[001] symmetric tilt boundary of bcc metals, in which the host changes"], "method": "Plane-wave PAW r²SCAN, at a cutoff of 450 eV, with no spin–orbit coupling, zero-point energy or entropy. The periodic cell has 130 sites and one guest for every 0.78 nm² of the boundary, 9.3 Å from its images. Its size is fixed, and its second boundary, whose atoms are held, is 13.2 Å away. The learned potential PET-MAD proposed forms at the boundary from 56 starts. r²SCAN relaxed 7 of those forms, mostly the likeliest to be lowest. The perfect crystal, in a cell of 128 sites, was searched likewise. The starts had the guest both on sites and in holes, and an atom that it replaces goes to the perfect crystal. A guest beside a vacancy wasn't tried, and a large one may lie lower there. Relaxations ran to 0.015 eV/Å, looser than the program's default, on 5 k-points with a Gaussian smearing of 0.25 eV. Each energy is a single point on 26 k-points, at a smearing of 0.15 eV, with a search for lower electronic states, extrapolated to no smearing. In those the program solves a few k-points and interpolates to the rest, which isn't its default, and the search's trials take a coarser mesh. The other cells' meshes are about as dense. The other methods are such single points on r²SCAN's lowest structures, scaled to their own volume of Mo: PBEsol (390 eV, lengths × 0.9932) and RPBE (390 eV, lengths × 1.008). Neighbours are an element's atoms up to 1.25 times as far as its nearest. A segregation energy is a form's energy less that of the guest's lowest form in the perfect crystal, so a negative one means that the boundary binds it. Whether the guest would dissolve or precipitate isn't tested.", "known_errors": "In our tests on 14 cases in metals, twice the area moved the lowest segregation energy by 0.04 eV on average (6% of the mean size, and at most 0.20 eV), and the change in the work of separation by 0.05 eV on average (5% of the mean size, and at most 0.39 eV). Harder searches on other potentials found a form over 0.05 eV lower, in the bulk or at the boundary, in none of 40 random cases, and on the faces in 1 of 40.", "lab_check": "This sort missed its lab check, of segregation energies in metals. Differences between guests' enthalpies in one metal were off by 0.43 eV, or 139% of their measured size. The median of three of our higher-energy boundaries stood for a polycrystal. Ours is the lowest site's energy at 0 K, while a measurement is made hot, and averages over many sites.", "clean_boundary": {"method": "r²SCAN", "crystal": "bcc", "sigma": 5, "disorientation_deg": 36.87, "energy_J_m2": 1.835, "excess_volume_A": 0.24, "work_of_separation_J_m2": 4.91, "roomiest_hole_radius_A": 2.19, "roomiest_hole_radius_in_the_bulk_A": 1.76, "repeat_in_coincidence_cells": 1, "found_by": "A search of 1,734 trials on interatomic potentials, ranked by the learned PET-MAD, varied the grains' slide, the boundary's number of atoms and its repeat, at the crystal's composition. r²SCAN relaxed the lowest candidates, and this is the lowest of those that ended soundly, or the simplest that ties with it."}, "in_the_perfect_crystal": [{"form": "in place of Mo", "r²SCAN": {"site_without_the_guest": {"neighbours": "14 Mo at a mean 2.91 Å", "Voronoi_volume_A3": 15.6}, "guest_off_that_site_A": 0.47, "guest_to_neighbours_A": {"Mo": [2.49, 2.49, 2.49, 2.49, 2.77, 3.04, 3.05, 3.05, 3.05]}, "guest_Voronoi_volume_A3": 15.7, "largest_move_of_the_host_A": 0.09, "guest_Bader_charge_e": -0.8}}], "at_the_boundary": [{"form": "in place of Mo, 0.8 Å from the plane", "such_places_per_nm2": 12.74, "r²SCAN": {"site_without_the_guest": {"neighbours": "11 Mo at a mean 2.87 Å", "Voronoi_volume_A3": 16.4}, "guest_off_that_site_A": 0.9, "guest_to_neighbours_A": {"Mo": [2.46, 2.46, 2.51, 2.53, 2.57, 2.59]}, "guest_Voronoi_volume_A3": 16.5, "largest_move_of_the_host_A": 0.27, "guest_Bader_charge_e": -0.83, "segregation_energy_eV": -1.8}}, {"form": "interstitial, on the plane", "such_places_per_nm2": 6.37, "r²SCAN": {"nearest_site_of_the_clean_cell_A": 2.07, "guest_to_neighbours_A": {"Mo": [2.36, 2.37, 2.38, 2.38, 2.42, 2.42, 2.9, 2.9]}, "guest_Voronoi_volume_A3": 13.1, "largest_move_of_the_host_A": 0.39, "guest_Bader_charge_e": -1.0, "segregation_energy_eV": -1.64}}, {"form": "in place of Mo, on the plane (the roomiest site)", "such_places_per_nm2": 6.37, "r²SCAN": {"site_without_the_guest": {"neighbours": "12 Mo at a mean 2.95 Å", "Voronoi_volume_A3": 17.3}, "guest_off_that_site_A": 0.61, "guest_to_neighbours_A": {"Mo": [2.45, 2.5, 2.61, 2.68, 2.75, 2.84, 2.98]}, "guest_Voronoi_volume_A3": 17.2, "largest_move_of_the_host_A": 0.17, "guest_Bader_charge_e": -0.79, "segregation_energy_eV": -1.61}}, {"form": "in place of Mo, 1.6 Å from the plane", "such_places_per_nm2": 12.74, "r²SCAN": {"site_without_the_guest": {"neighbours": "13 Mo at a mean 2.90 Å", "Voronoi_volume_A3": 16.0}, "guest_off_that_site_A": 0.77, "guest_to_neighbours_A": {"Mo": [2.39, 2.43, 2.48, 2.55, 2.78]}, "guest_Voronoi_volume_A3": 16.6, "largest_move_of_the_host_A": 0.23, "guest_Bader_charge_e": -0.8, "segregation_energy_eV": -1.34}}, {"form": "interstitial, 1.0 Å from the plane", "such_places_per_nm2": 12.74, "r²SCAN": {"nearest_site_of_the_clean_cell_A": 1.44, "guest_to_neighbours_A": {"Mo": [2.34, 2.4, 2.41, 2.45, 2.48, 2.52, 2.76]}, "guest_Voronoi_volume_A3": 14.0, "largest_move_of_the_host_A": 1.06, "guest_Bader_charge_e": -0.95, "segregation_energy_eV": -1.3}}, {"form": "interstitial, on the plane", "such_places_per_nm2": 6.37, "r²SCAN": {"nearest_site_of_the_clean_cell_A": 1.57, "guest_to_neighbours_A": {"Mo": [2.33, 2.33, 2.43, 2.43, 2.49, 2.5]}, "guest_Voronoi_volume_A3": 14.6, "largest_move_of_the_host_A": 0.82, "guest_Bader_charge_e": -0.9, "segregation_energy_eV": -1.22}}], "lowest_form": {"segregation_energy_eV": {"r²SCAN": -1.8, "PBEsol": -1.56, "RPBE": -1.55}, "agreement": "The methods agree on the sign. In r²SCAN, PBEsol and RPBE the boundary binds the guest. They span 0.25 eV, or 14% of the largest."}, "cohesion": {"method": "The cell is parted at the weakest cut that was found for the clean boundary (others may be as weak) by 13 Å of vacuum, with a dipole correction, and relaxed. The change in the work of separation is the guest's energy on the faces less that in its lowest form at the boundary (Rice and Wang's measure), so a positive one strengthens it and a negative one embrittles it. This is ideal brittle parting, with no plasticity, and it matters only as far as the guest gathers there. r²SCAN relaxed 4 of the potential's forms on the faces.", "lab_check": "This sort passed its lab check, of the sign of a guest's effect on cohesion in metals. Most of those measurements are loose, and the size of the change is unchecked.", "with_the_guest_in_its_lowest_form_on_or_just_under_either_face": {"form": "added, 2.0 Å beyond the outermost plane of a face", "r²SCAN": {"guest_to_neighbours_A": {"Mo": [2.5, 2.5]}, "largest_move_of_the_host_A": 0.13, "guest_Bader_charge_e": -0.66, "change_in_work_function_eV": 0.36, "segregation_energy_eV": -6.57}, "change_in_work_of_separation_eV_per_guest": {"r²SCAN": -4.77, "PBEsol": -4.33, "RPBE": -4.72}, "at_this_coverage": {"r²SCAN": {"J_m2": -0.97, "percent_of_the_clean_work": -19.8}}, "agreement": "The methods agree on the sign. In r²SCAN, PBEsol and RPBE it lowers the work of separation of the boundary. They span 0.44 eV, or 9% of the largest."}, "with_the_guest_left_where_that_cut_finds_it": {"form": "1.6 Å beyond the outermost plane of a face, with one Mo site left empty 2.6 Å away", "r²SCAN": {"site_without_the_guest": {"neighbours": "7 Mo at a mean 2.79 Å"}, "guest_off_that_site_A": 2.58, "guest_to_neighbours_A": {"Mo": [2.45, 2.51]}, "largest_move_of_the_host_A": 0.12, "guest_Bader_charge_e": -0.65, "change_in_work_function_eV": 0.21, "segregation_energy_eV": -6.31}, "change_in_work_of_separation_eV_per_guest": {"r²SCAN": -4.51, "PBEsol": -4.03, "RPBE": -4.47}, "at_this_coverage": {"r²SCAN": {"J_m2": -0.92, "percent_of_the_clean_work": -18.8}}, "agreement": "The methods agree on the sign. In r²SCAN, PBEsol and RPBE it lowers the work of this parting, which isn't the easiest. They span 0.48 eV, or 11% of the largest."}}, "structure": {"about": "The lowest form at the boundary, relaxed in r²SCAN, in Å, from the guest outwards. The boundary is normal to z.", "cell": [[7.877, 4.982, 0.0], [-7.877, 4.982, 0.0], [0.0, 0.0, 26.391]], "atoms": "Cl 0.00 0.00 0.00; Mo -0.58 -1.98 -1.34; Mo 1.59 0.04 1.87; Mo -0.24 2.33 0.89; Mo -2.51 -0.03 -0.33; Mo -0.63 1.03 -2.27; Mo -1.56 0.09 2.07; Mo 1.23 -2.94 0.80; Mo 2.53 -1.96 -1.30; Mo 0.99 3.03 -1.35; Mo -0.06 -1.94 2.93; Mo -1.87 -2.89 0.84; Mo 2.50 1.03 -2.31; Mo 0.96 -0.95 -3.29; Mo 2.88 2.14 0.83; Mo -2.19 3.01 -1.29; Mo 4.01 0.06 -0.41; Mo -0.01 1.08 3.92; Mo -2.21 -0.96 -3.30; Mo -3.49 2.11 0.84; Mo -3.79 -1.98 -1.34; Mo 1.53 3.05 2.91; Mo -1.62 3.06 2.94; Mo -3.81 1.06 -2.29; Mo 3.09 -1.90 2.89; Mo 0.93 -3.93 -2.30; Mo -3.20 -1.92 2.92; Mo 0.93 2.03 -4.29; Mo -4.68 0.08 2.03; Mo 3.12 1.07 3.89; Mo -3.17 1.09 3.93; Mo 4.81 0.07 2.00; Mo 1.55 -0.91 4.89; Mo -2.21 2.04 -4.27; Mo -0.64 4.02 -3.30; Mo -0.65 -2.95 -4.30; Mo -1.60 -0.92 4.93; Mo 0.06 -4.91 2.02; Mo -0.65 0.05 -5.28; Mo 4.08 -0.97 -3.31; Mo -5.48 0.03 -0.38; Mo 1.56 -3.89 3.94; Mo -1.61 -3.90 3.93; Mo 2.51 -2.94 -4.30; Mo 2.50 0.05 -5.29; Mo 5.66 1.04 -2.31; Mo 4.07 2.03 -4.29; Mo -0.03 4.05 4.93; Mo -5.37 -0.96 -3.32; Mo 1.55 2.07 5.90; Mo -1.60 2.07 5.92; Mo -3.79 0.05 -5.27; Mo -0.02 -2.91 5.91; Mo 0.92 -1.95 -6.28; Mo 4.69 -0.92 4.93; Mo -0.02 0.08 6.90; Mo -4.75 -0.93 4.93; Mo -2.22 -1.95 -6.29; Mo -0.65 3.03 -6.28; Mo 7.15 0.04 -0.39; Mo 3.13 -2.90 5.91; Mo -3.17 -2.91 5.91; Mo 0.92 1.04 -7.29; Mo 2.50 3.03 -6.29; Mo 3.13 0.08 6.89; Mo -3.18 0.08 6.91; Mo -2.23 1.05 -7.27; Mo 5.65 0.04 -5.28; Mo 4.07 -1.95 -6.30; Mo 1.56 -1.92 7.90; Mo -1.60 -1.92 7.91; Mo -0.65 -3.94 -7.28; Mo -0.66 -0.94 -8.26; Mo 4.07 1.05 -7.28; Mo -0.02 3.06 7.91; Mo 2.49 -0.94 -8.27; Mo -6.95 0.05 -5.29; Mo 1.56 1.07 8.90; Mo -1.59 1.07 8.91; Mo -5.38 1.05 -7.28; Mo -3.81 -0.93 -8.27; Mo 0.92 4.05 -8.27; Mo 6.28 0.08 6.91; Mo -6.32 0.08 6.91; Mo 4.71 -1.92 7.91; Mo -4.75 -1.92 7.91; Mo -0.67 2.04 -9.27; Mo -0.02 -3.91 8.91; Mo 0.91 -2.94 -9.27; Mo 2.48 2.04 -9.28; Mo -0.01 -0.92 9.89; Mo -2.24 -2.94 -9.28; Mo 5.65 -0.94 -8.27; Mo 4.71 1.07 8.90; Mo -4.74 1.07 8.91; Mo -3.82 2.04 -9.28; Mo 0.92 0.07 -10.27; Mo 3.14 -0.92 9.89; Mo -3.16 -0.92 9.89; Mo -2.23 0.07 -10.27; Mo 4.08 0.07 -10.27; Mo -0.01 2.05 10.90; Mo -0.76 -1.92 -11.19; Mo 1.57 -2.93 10.89; Mo -1.58 -2.93 10.90; Mo 3.15 2.05 10.90; Mo -3.16 2.05 10.90; Mo -5.38 0.07 -10.27; Mo 2.39 -1.92 -11.19; Mo 0.82 3.06 -11.19; Mo 6.29 -0.92 9.89; Mo -6.32 -0.92 9.89; Mo -2.33 3.06 -11.19; Mo 1.55 0.08 11.89; Mo -1.60 0.08 11.89; Mo -3.91 -1.92 -11.19; Mo -0.34 1.02 -12.39; Mo 7.23 0.07 -10.27; Mo 2.82 1.02 -12.39; Mo 4.70 0.08 11.89; Mo -4.75 0.08 11.89; Mo -0.02 -4.90 11.89; Mo -3.49 1.02 -12.39; Mo 0.09 -1.92 12.81; Mo 1.24 -3.96 -12.39; Mo -1.49 3.06 12.81; Mo 1.66 3.06 12.81; Mo -3.06 -1.92 12.81; Mo 3.24 -1.92 12.81; Mo 5.97 1.02 -12.39"}, "run_times": ["relaxations with the learned potential PET-MAD, which propose the guest's sites, 3 runs (128 to 130 atoms): 167 to 260 s each on 16 vCPUs (AMD EPYC).", "r²SCAN relaxation, 16 runs (128 to 131 atoms): 177 to 877 s each on 8 vCPUs (AMD EPYC).", "r²SCAN single point, with a search for lower electronic states, in the DFT code, 2 runs (128 to 130 atoms): 340 to 596 s each on 16 vCPUs (AMD EPYC).", "r²SCAN single point, with a search for lower electronic states, in the DFT code, 7 runs (128 to 131 atoms): 35 to 68 s each on one H100.", "PBEsol stresses of the perfect crystal, for its lattice, in the DFT code (1 atoms): 5 s on 16 vCPUs (AMD EPYC).", "PBEsol single point, with a search for lower electronic states, in the DFT code, 5 runs (128 to 131 atoms): 23 to 34 s each on one H200.", "RPBE stresses of the perfect crystal, for its lattice, in the DFT code (1 atoms): 4 s on 16 vCPUs (AMD EPYC).", "RPBE single point, with a search for lower electronic states, in the DFT code, 2 runs (128 to 130 atoms): 24 to 33 s each on one H100.", "RPBE single point, with a search for lower electronic states, in the DFT code, 5 runs (128 to 131 atoms): 22 to 37 s each on one H200.", "r²SCAN single point, with a search for lower electronic states, in the DFT code, 4 runs (130 to 131 atoms): 45 to 74 s each on one H200.", "PBEsol single point, with a search for lower electronic states, in the DFT code, 2 runs (130 atoms): 26 to 31 s each on one H100.", "r²SCAN relaxation, 2 runs (130 to 131 atoms): 16 to 17 s each on one H200.", "r²SCAN relaxation, 3 runs (130 to 131 atoms): 19 to 23 s each on one H100."]}